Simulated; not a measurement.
{"formula": "Fr2LiLuI6", "space_group": "Fm-3m", "property": "Bader charges", "method": {"name": "r²SCAN+rVV10, with Bader's analysis of the density", "program": "our DFT code", "known_error": "In our tests on over 100 crystals, our DFT code's and VASP's mean charges of an element differed by 0.01 e in the median, and by about 0.3 e at most, in perchlorates, where our DFT code's match a calculation with all the electrons."}, "notes": ["A Bader charge is not an oxidation state: in a salt it's usually smaller, and in an alloy it also counts how the atoms share the space.", "Our own script averages the atoms' charges, and gives any maximum of the density on a bond between two like atoms of a non-metal or metalloid to those atoms.", "The values leave out spin–orbit coupling.", "The remaining notes are on the crystal's structure and ground state.", "Nearly all the compounds of Fr from which the hull is built are copies of like elements' compounds, so a missing competing phase is likelier than usual.", "The gap of a halide in r²SCAN+rVV10 is typically 25 to 35% too narrow, by our tests.", "With spin–orbit coupling a gap in r²SCAN+rVV10 is usually too narrow, so it needn't be nearer the real one than the gap without."], "values": {"mean_charges_e": {"Fr": 0.85, "Li": 0.91, "Lu": 1.93, "I": -0.76}, "mean_basin_volumes_Å3": {"Fr": 45.3, "Li": 4.2, "Lu": 15.1, "I": 50.5}}, "structure": {"cell": {"a": 11.821}, "sites": [["Fr", "8c", 0.25, 0.25, 0.25], ["Li", "4a", 0, 0, 0], ["Lu", "4b", 0.5, 0.5, 0.5], ["I", "24e", 0.2502, 0, 0]], "relaxed_in": "r²SCAN+rVV10", "starting_structure": "a guess, made by putting other elements into another crystal's structure, with its cell estimated from like compounds, by learned potentials and a fit to DFT's volumes"}, "ground_state": {"method": "r²SCAN+rVV10", "program": "our DFT code", "energy_above_hull_meV_per_atom": 0, "magnetic_order": "none"}, "run_times": {"this_property": ["Our DFT code, r²SCAN+rVV10 single point with Bader charges (10 atoms, 5×5×5 k-mesh): 26 s on 4 vCPUs (Intel Xeon)."]}}